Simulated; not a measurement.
{"material": "amorphous Al₆₈Si₃₂ oxide", "family": "silicate, aluminate and oxynitride glasses", "design": {"Al": 68, "Mg": 0, "Sr": 0, "La": 0, "Y": 0, "Sc": 0, "Ta": 0, "Ti": 0, "nitrogen": 0}, "nominal_atomic_percent": {"Al": 25.56, "Si": 12.03, "O": 62.41}, "method": "One small cell of this glass, which a learned potential quenched from the melt. r²SCAN in the DFT code relaxed the atoms without spin, in a cell whose volume the potential had set, and HSE06 was run on the result. A gap lies between a cell's highest filled and lowest empty levels at Γ, so tail and defect states count. The formation energy is from the elements' crystals and O₂ and N₂ molecules, with no correction. The quench is many orders of magnitude faster than any real melt's, and the glass has no hydrogen or pores, so a deposited film may be denser or lighter. This composition may crystallise or unmix when it is really melted.", "check_against_measurements": "None of these values has been checked against measurements.", "atoms_in_the_cell": {"Al": 20, "O": 48, "Si": 9}, "shows_crystalline_order": false, "formation_energy_ev_per_atom": -3.048, "r2scan_gap_ev": 4.306, "hse06_gap_ev": 5.429, "relaxation": {"converged": true, "steps": 6, "energy_change_ev": -0.077, "largest_force_left_ev_per_angstrom": 0.03}, "structure_from_the_learned_potential": {"cubic_cell_side_angstrom": 9.884, "positions_angstrom": {"Al": [[0.534, 2.917, 2.163], [2.454, 9.573, 6.342], [1.152, 9.781, 9.285], [5.497, 3.676, 1.488], [0.937, 4.914, 4.584], [4.046, 4.786, 8.947], [1.377, 5.129, 7.301], [6.695, 3.239, 8.338], [8.577, 2.734, 4.518], [7.774, 9.821, 2.552], [1.865, 2.647, 9.434], [4.145, 1.36, 8.656], [8.322, 7.494, 0.434], [9.314, 3.237, 7.252], [9.397, 0.326, 5.222], [5.557, 9.235, 0.985], [7.137, 5.748, 7.99], [2.236, 7.536, 8.033], [7.923, 4.814, 1.083], [2.755, 4.836, 1.812]], "O": [[1.265, 9.427, 7.601], [7.508, 6.4, 4.123], [5.604, 2.163, 7.49], [0.601, 6.834, 7.5], [7.144, 8.5, 1.163], [9.856, 3.661, 3.638], [1.08, 1.388, 2.677], [3.54, 3.106, 8.812], [5.039, 5.357, 4.42], [5.259, 0.504, 9.64], [8.372, 1.066, 3.903], [4.272, 8.106, 1.276], [7.77, 7.167, 7.355], [0.324, 6.432, 4.075], [5.575, 4.945, 8.143], [3.608, 0.986, 6.802], [8.22, 2.187, 8.554], [3.997, 3.256, 5.567], [2.631, 4.457, 3.557], [5.585, 1.307, 4.934], [1.937, 8.861, 2.374], [6.664, 3.501, 0.223], [4.889, 2.558, 2.617], [3.488, 0.613, 3.668], [4.25, 4.745, 0.878], [9.267, 1.975, 5.994], [2.584, 0.986, 9.413], [2.044, 8.244, 9.718], [5.915, 0.107, 2.654], [9.276, 8.45, 9.127], [1.804, 3.538, 1.125], [9.014, 8.985, 6.319], [1.345, 0.019, 4.88], [0.207, 4.448, 6.113], [7.194, 3.758, 4.688], [2.475, 5.326, 5.781], [2.708, 5.793, 8.411], [9.05, 3.399, 1.053], [8.799, 8.57, 3.287], [8.823, 6.349, 1.816], [2.208, 6.411, 1.646], [6.638, 4.747, 2.367], [7.861, 4.258, 7.454], [8.01, 1.039, 1.23], [0.348, 1.421, 9.841], [3.231, 8.085, 6.721], [7.717, 5.962, 9.643], [0.889, 3.614, 8.283]], "Si": [[8.696, 1.969, 0.182], [9.18, 7.928, 7.498], [8.88, 6.964, 3.384], [6.612, 5.074, 4.002], [4.98, 1.182, 3.421], [2.697, 7.879, 1.318], [1.954, 0.254, 3.332], [3.639, 4.653, 4.867], [4.75, 1.964, 6.128]]}}, "structure_relaxed_by_dft": {"cubic_cell_side_angstrom": 9.884, "positions_angstrom": {"Al": [[0.541, 2.943, 2.167], [2.454, 9.552, 6.344], [1.158, 9.793, 9.27], [5.494, 3.663, 1.485], [0.931, 4.94, 4.601], [4.057, 4.792, 8.942], [1.386, 5.134, 7.306], [6.705, 3.213, 8.341], [8.582, 2.733, 4.521], [7.763, 9.802, 2.563], [1.875, 2.643, 9.444], [4.15, 1.366, 8.672], [8.297, 7.486, 0.418], [9.332, 3.234, 7.261], [9.407, 0.328, 5.235], [5.548, 9.246, 0.995], [7.131, 5.734, 7.967], [2.233, 7.545, 8.016], [7.91, 4.815, 1.071], [2.769, 4.865, 1.804]], "O": [[1.254, 9.423, 7.592], [7.548, 6.36, 4.136], [5.594, 2.153, 7.493], [0.613, 6.838, 7.487], [7.131, 8.497, 1.164], [9.837, 3.7, 3.632], [1.107, 1.443, 2.729], [3.551, 3.114, 8.841], [5.052, 5.356, 4.425], [5.258, 0.548, 9.686], [8.384, 1.061, 3.91], [4.245, 8.135, 1.272], [7.788, 7.132, 7.324], [0.347, 6.464, 4.074], [5.574, 4.928, 8.12], [3.595, 0.987, 6.808], [8.228, 2.156, 8.554], [4.002, 3.263, 5.575], [2.654, 4.477, 3.545], [5.572, 1.297, 4.942], [1.877, 8.902, 2.319], [6.657, 3.486, 0.22], [4.894, 2.541, 2.617], [3.498, 0.571, 3.649], [4.265, 4.766, 0.883], [9.297, 1.988, 5.986], [2.579, 0.99, 9.399], [2.041, 8.252, 9.698], [5.92, 0.098, 2.67], [9.255, 8.442, 9.116], [1.807, 3.565, 1.126], [9.002, 8.973, 6.297], [1.353, 0.004, 4.873], [0.194, 4.474, 6.127], [7.183, 3.737, 4.698], [2.47, 5.313, 5.77], [2.716, 5.798, 8.411], [9.048, 3.392, 1.049], [8.803, 8.558, 3.275], [8.823, 6.348, 1.806], [2.19, 6.433, 1.646], [6.643, 4.724, 2.37], [7.865, 4.235, 7.464], [7.991, 1.037, 1.246], [0.353, 1.416, 0.004], [3.242, 8.08, 6.72], [7.669, 5.964, 9.638], [0.907, 3.606, 8.279]], "Si": [[8.696, 1.947, 0.197], [9.181, 7.923, 7.484], [8.892, 6.955, 3.377], [6.617, 5.059, 4.001], [4.981, 1.167, 3.432], [2.672, 7.902, 1.305], [1.948, 0.259, 3.332], [3.647, 4.658, 4.862], [4.736, 1.957, 6.139]]}}, "run_times": ["a learned potential's quench at 7 K/ps in LAMMPS, 4 melts to a run, 4 runs (399 atoms): 4,864 to 4,922 s each on 4 vCPUs (Intel Xeon).", "a learned potential's quench of 6 small cells in LAMMPS (80 atoms): 203 s on 4 vCPUs (Intel Xeon).", "r²SCAN relaxation, 6 runs (77 to 80 atoms): 11 to 31 s each on 16 vCPUs (AMD EPYC, Intel Xeon).", "r²SCAN single point, 6 runs (77 to 80 atoms): 5 to 6 s each on 16 vCPUs (AMD EPYC, Intel Xeon).", "HSE06 single point, 6 runs (77 to 80 atoms): 12 to 19 s each on 16 vCPUs (AMD EPYC)."]}